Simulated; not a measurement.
{"formula": "SrGaSbO", "space_group": "P6_3mc", "property": "Raman spectrum", "method": {"name": "harmonic modes at Γ, from force constants, Born charges and Raman tensors by perturbation theory in r²SCAN, with Placzek's formula for a powder's areas at 532 nm and 300 K, off resonance", "program": "The DFT code, with our own scripts for the modes, their symmetries and their areas", "known_error": "In our tests on 40 insulators, half of 110 measured Raman lines were met within 1.4%, and nine in ten within 7%; the line of largest area was the one that is measured strongest in 8 of 10 crystals (whose spectra we took from memory), and no efficiency was set against a measured one."}, "notes": ["Strongest means of largest area. Widths aren't calculated, and a narrow line may stand taller.", "Only a few kinds of bond are examined in naming a mode's motion, so it may also stretch others.", "Polar modes are given at their transverse frequencies, with only the Raman area that is scattered within about 15 cm⁻¹ of those. Their longitudinal and oblique waves scatter at other frequencies, and are left out of the lines, the total and the shares.", "Stability away from Γ wasn't calculated.", "The values leave out spin–orbit coupling.", "The remaining notes are on the crystal's structure and ground state.", "The gap in r²SCAN is typically 20 to 30% too narrow, by our tests.", "With spin–orbit coupling a gap in r²SCAN is usually too narrow, so it needn't be nearer the real one than the gap without."], "caution": "Some of these results are doubtful; see the notes after them.", "values": {"lines_allowed_by_symmetry": 10, "strongest_line_cm-1": 196, "strongest_line_percent_of_area": 47, "strongest_line_efficiency_1e-9_per_cm_per_sr": 1300, "total_efficiency_1e-9_per_cm_per_sr": 2700, "lines": [{"frequency_cm-1": 44, "symmetry": "E2", "area_percent_of_strongest": null, "kinetic_energy_and_motion": "Sb 46%, Ga 27%, Sr 23%"}, {"frequency_cm-1": 76, "symmetry": "E2", "area_percent_of_strongest": 21, "kinetic_energy_and_motion": "Sr 68%, Sb 22%"}, {"frequency_cm-1": 88, "symmetry": "E1", "area_percent_of_strongest": 11, "kinetic_energy_and_motion": "Sr 62%, Sb 27%"}, {"frequency_cm-1": 129, "symmetry": "A1", "area_percent_of_strongest": 13, "kinetic_energy_and_motion": "Sr 67%, Sb 30%"}, {"frequency_cm-1": 196, "symmetry": "A1", "area_percent_of_strongest": 100, "kinetic_energy_and_motion": "Ga 58%, Sb 29%; shifts GaO groups"}, {"frequency_cm-1": 205, "symmetry": "E2", "area_percent_of_strongest": 46, "kinetic_energy_and_motion": "Ga 65%, Sb 32%; shifts GaO groups"}, {"frequency_cm-1": 206, "symmetry": "E1", "area_percent_of_strongest": 20, "kinetic_energy_and_motion": "Ga 66%, Sb 32%; shifts GaO groups"}, {"frequency_cm-1": 282, "symmetry": "E1", "area_percent_of_strongest": "<1", "kinetic_energy_and_motion": "O 90%; turns GaO groups"}, {"frequency_cm-1": 287, "symmetry": "E2", "area_percent_of_strongest": "<1", "kinetic_energy_and_motion": "O 90%; turns GaO groups"}, {"frequency_cm-1": 555, "symmetry": "A1", "area_percent_of_strongest": 1, "kinetic_energy_and_motion": "O 84%, Ga 16%; stretches Ga–O"}], "optical_modes_by_where_symmetry_allows_them": {"Raman": "4E2", "Raman and infrared": "3A1 + 3E1", "neither Raman nor infrared": "4B1"}, "mean_electronic_permittivity": 8.09}, "structure": {"cell": {"a": 4.216, "c": 12.336}, "sites": [["Sr", "2b", "1/3", "2/3", 0], ["Ga", "2a", 0, 0, 0.2012], ["Sb", "2b", "1/3", "2/3", 0.2857], ["O", "2a", 0, 0, 0.0501]], "relaxed_in": "r²SCAN", "starting_structure": "a guess, made by putting other elements into another crystal's structure, and relaxing or resizing it with learned potentials"}, "ground_state": {"method": "r²SCAN", "program": "dft", "energy_above_hull_meV_per_atom": 7, "magnetic_order": "none"}, "notes_on_the_results": {"notes": ["Its lines under 50 cm⁻¹ aren't counted among the strongest, in the shares or in the efficiencies. They lie close to the laser's own line, and their areas go nearly as the inverse square of an unsure frequency. As calculated, and in percent of the strongest line above 50 cm⁻¹, the area is 1 at 44 cm⁻¹.", "In the vibration at 196 cm⁻¹, with the largest move of an atom taken as 0.1 Å, the first-order changes of length include +0.03 Å for Sr–O (2.51 Å long), −0.06 Å for Ga–Sb (2.65 Å long) and −0.03 to +0.02 Å for Sr–Sb (3.52 to 3.59 Å long).", "With a least direct gap of only 1.70 eV in r²SCAN, the Raman strengths are rough, and in our test a gap of 1.2 eV gave ZnO the wrong strongest line. They grow fast as a gap narrows, so any error in the gap shows in them, and a laser of 2.33 eV that is near the real gap, or above it, gives other strengths, by resonance.", "The remaining notes are on the crystal's structure and ground state.", "The crystal lies 7 meV per atom above another structure of this formula, one from our own calculations in space group R3m."]}, "run_times": {"this_property": ["r²SCAN DFPT Γ-point phonons, permittivity and Born charges with their ground state (8 atoms, 147 k-points, 720-point k-mesh for the density and further k-points of its own for the field's response): 2.0 min on 16 vCPUs (Intel Xeon).", "r²SCAN DFPT Raman tensors and χ⁽²⁾ with their ground state (8 atoms, 72 k-points, 2,268-point k-mesh for the density and further k-points of its own for the field's response): 8.5 min on 16 vCPUs (AMD EPYC).", "Together these used 2.8 vCPU-hours."]}}